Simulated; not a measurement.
{"title": "Ge (adatom) + Ga (top layer) → Ge (top layer) + Ga (adatom), on GaN(11-20)", "sort": "incorporation of an adatom", "process": "epitaxy on GaN from the vapour, or its doping, pretreatment or contamination", "equation": "Ge (adatom) + Ga (top layer) → Ge (top layer) + Ga (adatom)", "surface": "GaN(11-20): the unreconstructed a-plane. It is clean.", "series": [{"series": "incorporation of an adatom, as the dopant changes (its sublattice: cation sites; crystal: GaN; face: (11-20); cover: none)", "what_changes": "the dopant", "here": "Ge"}, {"series": "incorporation of an adatom, as the face changes (dopant: Ge; its sublattice: cation sites; crystal: GaN; cover: none)", "what_changes": "the face", "here": "(11-20)"}, {"series": "incorporation of an adatom, as the crystal changes (dopant: Ge; its sublattice: cation sites; face: (11-20); cover: none)", "what_changes": "the crystal", "here": "GaN"}], "method": {"slab": "The slab has 5 atomic layers, and was built at the bulk's r²SCAN+rVV10 lattice constants. Its lowest layer is held, as is the underside's ending of H. The top's reconstruction and cover were chosen, and weren't tested against others. For this record DFT relaxed all but the 32 held atoms of the slab's 97 (Ga₄₀GeN₄₀H₁₆), in a periodic cell of 11.01 by 10.35 Å at 90° (1.14 nm²) that is 22.5 Å high.", "dft": "Plane-wave PAW DFT in our DFT code, with a cutoff of 510 eV (around which the plane waves fade out), a 2×2 mesh of k-points shifted from Γ by 0.5 and 0.5 of a step, Gaussian smearing of 0.02 eV and a dipole correction. Structures were converged on r²SCAN+rVV10's own forces, to 0.03 eV/Å unless a doubt says otherwise, by our optimiser, in which a learned potential only chooses the next point. Each energy is then a single point with a search for lower electronic states, magnetic ones included. The values in HSE06-D3(BJ), rev-vdW-DF2, RPBE and ωB97M-V are such single points on r²SCAN+rVV10's structures, and not those methods' own minima or saddles. RPBE has no dispersion term, so can put a state that dispersion binds, as it does a large adsorbed molecule, far too high.", "search": "Where a state's sites or forms were searched, that was done with the potential PET-MAD (PET-MAD-S 1.6, learned from r²SCAN without spin), with D3(BJ) added. DFT relaxed the lowest few, and its lowest is given, passing over any that were seen to have split or swapped atoms. A lower form may exist."}, "known_errors": ["This sort of energy hasn't been checked against measurements.", "On our structures, mostly of non-metals, VASP's single points repeated 133 of r²SCAN+rVV10's barriers to 0.008 eV on average (1% of their mean size), and 159 reaction energies to 0.012 eV (1%). A finer k-mesh moved such values by under 0.01 eV on average (under 1%), and by 0.17 eV at most.", "Energies are electronic ones, extrapolated to no smearing, with no zero-point, thermal or entropy terms and no spin–orbit coupling. They hold for this slab and coverage, and the slab's size wasn't varied for this case."], "values": [{"quantity": "incorporation energy", "definition": "The change in energy as an adatom of Ge and one Ga atom of the top layer swap roles, which is negative where that is favoured. Each adatom is in the lowest place that was found near the site, other than those in which it enters the lattice, which can be lower. No path between the two was calculated.", "eV": {"r²SCAN+rVV10": -0.51, "HSE06-D3(BJ)": -0.56, "rev-vdW-DF2": -0.53, "RPBE": -0.52, "ωB97M-V": -0.55}, "agreement": "The slab's 4 methods with dispersion agree on the sign, and span 0.05 eV, or 10% of r²SCAN+rVV10's value. RPBE, without dispersion, has the same sign as r²SCAN+rVV10."}], "states": {"about": "All of these are r²SCAN+rVV10's, unless a key names another method. An atom's number is its place in the cell, and a bonded neighbour is any atom within about 1.3 times the sum of the covalent radii, which at a saddle can be a mere contact. A slab's gap and edges are those of the whole thin slab at its k-points, surface states and underside included, so they aren't the material's own. Those points omit Γ, so they can overstate even the slab's gap, and serve only to compare states. The dipole is the whole cell's, and is positive where its positive end is on top.", "each": [{"state": "Ge as an adatom", "formula": "Ga₄₀GeN₄₀H₁₆", "forms_relaxed_by_dft": 3, "bonded_neighbours_Å": {"Ge97": "N7 2.02, Ga13 2.62, Ga9 2.66", "Ga10": "N12 1.81, N24 1.90, N7 1.93"}, "bader_charges_e": {"Ge97": 0.41, "Ga10": 1.53}, "gap_eV": {"r²SCAN+rVV10": 1.43, "HSE06-D3(BJ)": 2.01}, "band_edges_from_the_vacuum_eV": {"r²SCAN+rVV10": {"highest_filled": -5.15, "lowest_empty": -3.73}, "HSE06-D3(BJ)": {"highest_filled": -5.35, "lowest_empty": -3.34}}, "dipole_e_Å": 0.19, "positions_Å": "N7 4.51 4.61 13.67; Ga9 0.90 5.25 13.64; Ga10 6.27 5.37 13.43; N12 6.40 7.16 13.65; Ga13 4.60 7.80 13.74; N24 7.33 4.55 12.09; Ge97 3.26 5.79 14.75"}, {"state": "Ge in the top layer, and the Ga atom that it displaced as an adatom nearby", "formula": "Ga₄₀GeN₄₀H₁₆", "forms_relaxed_by_dft": 8, "bonded_neighbours_Å": {"Ga97": "N4 2.11, Ge10 2.64, Ga6 2.64", "Ge10": "N12 1.86, N7 1.89, N24 2.02, Ga97 2.64"}, "bader_charges_e": {"Ga97": 0.51, "Ge10": 1.31}, "gap_eV": {"r²SCAN+rVV10": 1.97, "HSE06-D3(BJ)": 2.52}, "band_edges_from_the_vacuum_eV": {"r²SCAN+rVV10": {"highest_filled": -5.12, "lowest_empty": -3.15}, "HSE06-D3(BJ)": {"highest_filled": -5.27, "lowest_empty": -2.75}}, "dipole_e_Å": 0.16, "positions_Å": "N4 6.46 1.98 13.66; Ga6 10.12 2.70 13.66; N7 4.68 4.58 13.59; Ge10 6.47 5.15 13.79; N12 6.43 7.00 13.62; N24 7.33 4.57 12.06; Ga97 7.80 3.13 14.84"}]}, "run_times": ["relaxations with the learned potential PET-MAD and D3(BJ), 2 runs (97 atoms): 151 to 160 s each on 8 vCPUs (AMD EPYC).", "r²SCAN+rVV10 relaxation in our DFT code, with the learned potential PET-MAD choosing the steps, 11 runs (97 atoms): 68 to 392 s each on 16 vCPUs (AMD EPYC, Intel Xeon).", "r²SCAN+rVV10 single point in our DFT code, with a search for lower electronic states, 11 runs (97 atoms): 97 to 275 s each on 16 vCPUs (AMD EPYC, Intel Xeon).", "rev-vdW-DF2 single point in our DFT code, with a search for lower electronic states, 2 runs (97 atoms): 85 to 99 s each on 16 vCPUs (AMD EPYC, Intel Xeon).", "RPBE single point in our DFT code, with a search for lower electronic states, 2 runs (97 atoms): 77 to 80 s each on 16 vCPUs (AMD EPYC, Intel Xeon).", "HSE06-D3(BJ) single point in our DFT code, with a search for lower electronic states, 2 runs (97 atoms): 17 s each on one H200.", "ωB97M-V single point in our DFT code, with a search for lower electronic states, 2 runs (97 atoms): 42 to 45 s each on one H200."]}